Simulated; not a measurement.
{"title": "Electromigration barriers: the Sc vacancy in Al3Sc", "crystal": {"formula": "Al3Sc", "structure": "L12", "space group": "Pm-3m (221)", "r²SCAN conventional cell's edges in Å, and its angles": [4.087, 4.087, 4.087, 90.0, 90.0, 90.0]}, "method": "Plane-wave PAW DFT in our DFT code, in a periodic cell of 108 sites, at the perfect crystal's lattice at 0 K, with no spin–orbit coupling or zero-point energy. The learned potential PET-MAD proposed the starting structures, and gives none of the values. Structures and vibrations are r²SCAN's, without spin, with 0.25 eV of Gaussian smearing and k-points about 0.26 Å⁻¹ apart. Energies are single points on an interpolated mesh that is three times as fine, extrapolated from 0.15 eV of smearing to none, each with a search for lower electronic and magnetic states at 0.36 Å⁻¹. PBEsol and RPBE take those structures, scaled to their own volumes of the crystal. The smooth cutoff's middle is 360 eV in r²SCAN and 360 eV in the others. Each energy is corrected to zero pressure, by r²SCAN's stress and bulk modulus.", "lab_check": "This method missed its lab check. The main method differed from the measured values of 12 energies of vacancies' formation and migration by 12% on average; 5 elements' activation energies of self-diffusion by 3% on average; 5 elements' diffusion coefficients at high temperatures by a factor of 6.9 on average (all too low); 7 tracers' activation energies in compounds by 27% on average (5 too high); and 4 tracers' diffusion coefficients in compounds by a factor of 110 on average (all too low). Those are in Al, Co, Cu, Mo, MoSi2, Ni2Si, Ni3Al, NiAl, TiAl and W, and we found no firm value for Ru, Rh or Ir. Only the compounds' tracers were outside our limits. Compounds were taken as exactly stoichiometric, though a slight excess of one element can move their energies by more than these misses.", "our_tests": "In r²SCAN, in five or six crystals of high symmetry, cells of over twice the size moved 24 single defects' formation energies by 2% on average (0.13 eV at most), and 10 vacancies' barriers by 2% (0.08 eV). One of those cells' 9 searches for an interstitial missed its lowest form, by 0.2 eV. Denser k-points moved such energies by under 1% on average, and prefactors by up to threefold. A second search, on another potential, repeated 20 of 20 defects' barriers, and VASP's single points differed on 13 by under 1% on average (0.04 eV at most). A search can still miss a lower form or route. ", "about": "As this defect travels it carries 1 Sc atom the other way. A migration barrier is the highest saddle of the lowest route found on which the defect advances without end, over the lowest form that has the same atoms, which needn't lie on that route. How much it carries depends on its number too, so the activation energy adds its formation energy, with atoms taken from or given to the bulk. That is an effective energy at 300 °C, with the chemical potentials that the bulk's single defects set at the exact composition. Rates are from classical harmonic transition-state theory, with the forms in equilibrium with each other, and are poor for barriers under about 0.15 eV. All methods use r²SCAN's vibrations of all the free atoms, in which any mode under 1.0 THz counts as that, but for a saddle's unstable one. Diffusion is that of a walk on the listed hops. A hop with no prefactor of its own takes that of r²SCAN's limiting one, and a form with no vibrations of its own takes the entropy of r²SCAN's lowest. The walk's count of parallel paths can be threefold off. The temperatures stand for a working chip, an accelerated test and the hottest step in making its wiring, at zero pressure. The current's force isn't calculated here. Lengths are in Å, volumes in Å³, charges in e and moments in μB. Bader charges are rough, and are left out where the program found their basins unstable.", "search": {"about": "The potential tried hops of near atoms of either element into an empty site, and of two in a chain where one alone fell back. The defect had to stay within about 5 Å across, with at most three further misplaced atoms or empty sites. It sought no saddle over 7 eV. r²SCAN screened the likely hops by single points, and refined the lowest routes by climbing-image elastic bands.", "on the potential": {"forms": 6, "elastic bands": 21}, "in r²SCAN": {"single points": 8, "relaxations": 4, "elastic bands": 4}}, "effective formation energy of its lowest form, eV": {"r²SCAN": 1.27, "PBEsol": 1.3, "RPBE": 1.08, "spread": "0.21 eV, or 18% of their mean size"}, "supercell": [[12.2599, 0.0, 0.0], [0.0, 12.2599, 0.0], [0.0, 0.0, 12.2599]], "perfect crystal, in r²SCAN": {"Al": {"mean Bader charge": -0.42, "mean Bader volume": 18.9}, "Sc": {"mean Bader charge": 1.26, "mean Bader volume": 11.5}}, "forms, with energies over each method's lowest": [{"form": 1, "energy, eV": {"r²SCAN": 0.0, "PBEsol": 0.0, "RPBE": 0.0}, "in r²SCAN": {"parts": [{"part": "Sc vacancy", "neighbours": {"Al": "12 at 2.81"}, "neighbours in the perfect cell": {"Al": "12 at 2.89"}, "neighbours' mean Bader charges": {"Al": -0.31}}], "structure": {"elements, in order": "Al81Sc26", "positions": [[-0.0002, 1.99, 1.99], [1.9894, 0.0002, 1.9898], [1.9896, 1.9898, 0.0001], [-0.0001, 2.0456, 6.1299], [2.0454, -0.0001, 6.1298], [2.033, 2.0331, 4.0773], [0.0, 1.9897, 10.2703], [1.9894, 0.0002, 10.2703], [2.033, 2.0332, 8.1827], [-0.0001, 6.1298, 2.0455], [2.033, 4.077, 2.0331], [2.0454, 6.1298, 0.0002], [0.0001, 6.1299, 6.13], [2.0431, 4.0832, 6.13], [2.0431, 6.13, 4.083], [0.0002, 6.1299, 10.2146], [2.0331, 4.0771, 10.227], [2.043, 6.1299, 8.1769], [0.0, 10.2702, 1.9899], [2.0329, 8.1829, 2.0329], [1.9897, 10.2703, 0.0001], [-0.0001, 10.2143, 6.1299], [2.043, 8.1769, 6.13], [2.0329, 10.2268, 4.0772], [0.0001, 10.2704, 10.2702], [2.0331, 8.1828, 10.2271], [2.033, 10.2268, 8.1829], [4.0771, 2.033, 2.0331], [6.13, -0.0001, 2.0455], [6.13, 2.0452, 0.0001], [4.083, 2.0429, 6.13], [6.1299, 0.0001, 6.13], [6.13, 2.043, 4.0831], [4.0771, 2.033, 10.227], [6.1299, -0.0001, 10.2145], [6.1298, 2.0429, 8.1768], [4.0832, 6.1299, 2.0429], [6.13, 4.0831, 2.043], [6.13, 6.1299, -0.0001], [4.0865, 6.1301, 6.13], [6.1299, 4.0866, 6.1301], [6.1299, 6.1301, 4.0864], [4.083, 6.1299, 10.2171], [6.13, 4.083, 10.2169], [6.1299, 6.13, 8.1737], [4.0769, 10.2269, 2.0329], [6.1299, 8.1769, 2.0428], [6.1299, 10.2147, 0.0001], [4.083, 10.217, 6.13], [6.1299, 8.1735, 6.1301], [6.1299, 10.2169, 4.0832], [4.0771, 10.227, 10.2271], [6.13, 8.1769, 10.2171], [6.1299, 10.217, 8.1768], [8.1826, 2.0329, 2.0331], [10.2701, 0.0002, 1.9899], [10.2703, 1.9896, 0.0], [8.1768, 2.043, 6.1301], [10.2144, -0.0001, 6.1299], [10.2267, 2.0332, 4.0771], [8.1828, 2.033, 10.2269], [10.2705, 0.0001, 10.27], [10.2269, 2.033, 8.1828], [8.1769, 6.13, 2.0429], [10.2268, 4.077, 2.033], [10.2145, 6.1298, 0.0001], [8.1733, 6.1301, 6.1301], [10.2168, 4.0832, 6.13], [10.2167, 6.13, 4.0831], [8.177, 6.13, 10.217], [10.2269, 4.0771, 10.227], [10.217, 6.1299, 8.1769], [8.1829, 10.227, 2.0329], [10.227, 8.1828, 2.0328], [10.2704, 10.2703, -0.0001], [8.1768, 10.2168, 6.1301], [10.217, 8.1768, 6.1301], [10.2269, 10.2268, 4.077], [8.1829, 10.2268, 10.227], [10.227, 8.1827, 10.2271], [10.227, 10.2268, 8.1829], [-0.0003, 0.0002, 4.0983], [0.0001, 0.0, 8.1613], [0.0001, 4.098, 0.0001], [0.0, 4.0874, 4.0873], [0.0, 4.0872, 8.1728], [0.0001, 8.1616, -0.0001], [0.0, 8.1725, 4.0872], [0.0001, 8.1726, 8.1728], [4.0979, 0.0001, 0.0001], [4.0871, 0.0, 4.0871], [4.0869, -0.0001, 8.1729], [4.0873, 4.0871, 0.0001], [4.0786, 4.0786, 4.0785], [4.0786, 4.0785, 8.1815], [4.0873, 8.1727, 0.0], [4.0786, 8.1815, 4.0785], [4.0785, 8.1814, 8.1817], [8.1621, -0.0001, -0.0002], [8.1726, -0.0002, 4.0874], [8.1727, -0.0002, 8.1728], [8.1728, 4.0869, 0.0], [8.1812, 4.0787, 4.0786], [8.1814, 4.0785, 8.1815], [8.1728, 8.1728, 0.0], [8.1814, 8.1814, 4.0785], [8.1813, 8.1813, 8.1816]]}}}, {"form": 2, "energy, eV": {"r²SCAN": 1.63, "PBEsol": 1.48, "RPBE": 1.37}, "in r²SCAN": {"parts": ["Al vacancy", "Al on Sc's site"], "the parts' distances from each other, from an antisite's lattice site": [2.89]}}, {"form": 3, "energy, eV": {"r²SCAN": 2.86, "PBEsol": 2.69, "RPBE": 2.46}, "in r²SCAN": {"parts": ["Sc vacancy", "Al on Sc's site", "Sc on Al's site"], "the parts' distances from each other, from an antisite's lattice site": [4.09, 2.89, 2.89]}}, {"form": 4, "energy, eV": {"r²SCAN": 3.81, "PBEsol": 3.49, "RPBE": 3.21}, "in r²SCAN": {"parts": ["Al vacancy", "Al on Sc's site", "Al on Sc's site", "Sc on Al's site"], "the parts' distances from each other, from an antisite's lattice site": [2.89, 2.89, 4.09, 4.09, 2.89, 2.89]}}], "hops, with energies likewise": [{"hop": 1, "from form": 1, "to form": 2, "moves": ["Al goes 2.57 Å along about ⟨1-10⟩, from Al's site to Sc's site"], "saddle, eV": {"r²SCAN": 1.69, "PBEsol": 1.52, "RPBE": 1.41}}, {"hop": 2, "from form": 3, "to form": 2, "moves": ["Sc goes 2.66 Å along about ⟨01-1⟩, from Al's site to Sc's site"], "saddle, eV": {"r²SCAN": 3.34, "PBEsol": 3.13, "RPBE": 2.88}}, {"hop": 3, "from form": 3, "to form": 4, "moves": ["Al goes 2.4 Å along about ⟨011⟩, from Al's site to Sc's site"], "saddle, eV": {"r²SCAN": 3.88, "PBEsol": 3.52, "RPBE": 3.24}, "r²SCAN Vineyard prefactor from form 1, THz": 160.0}], "directions": {"in any direction": {"the hops in one period of r²SCAN's route, each in some orientation and sense": [3, 3, 2, 1, 1, 2], "limiting hop": {"r²SCAN": 3, "PBEsol": 3, "RPBE": 3}, "migration barrier, eV": {"r²SCAN": 3.88, "PBEsol": 3.52, "RPBE": 3.24, "spread": "0.64 eV, or 18% of their mean size"}, "activation energy, with its formation, eV": {"r²SCAN": 5.15, "PBEsol": 4.82, "RPBE": 4.32, "spread": "0.82 eV, or 17% of their mean size"}, "r²SCAN migration volume": 12.3, "r²SCAN barrier in the fixed cell, with the structures' own k-points and smearing, eV": {"our DFT code": 3.63, "VASP's single points on our DFT code's structures": 3.62}, "rates": {"r²SCAN unstable mode, i THz": 2.8, "r²SCAN Vineyard prefactor from form 1, in the fixed cell, THz": 160.0, "prefactor with thermal expansion, as used, THz": 5100.0, "log10 of the passages over one such saddle each way, per second, over the number of defects in the lowest form": {"100 °C": {"r²SCAN": -36.7, "PBEsol": -31.9, "RPBE": -28.0, "spread": 8.7}, "300 °C": {"r²SCAN": -18.4, "PBEsol": -15.3, "RPBE": -12.8, "spread": 5.6}, "400 °C": {"r²SCAN": -13.3, "PBEsol": -10.7, "RPBE": -8.5, "spread": 4.8}}}, "log10 of the defect's own diffusion coefficient at 300 °C, in cm²/s": {"r²SCAN": -32.9, "PBEsol": -29.7, "RPBE": -27.3}, "limiting saddle, in r²SCAN": {"moving atoms": [{"element": "Al", "off the straight line": 0.03, "neighbours": {"Al": "2 at 2.61, 2 at 2.63, 1 at 2.94, 1 at 3.17", "Sc": "1 at 2.88"}, "Bader charge": -0.14, "Bader volume": 20.1}], "structure": {"elements, in order": "Al81Sc26", "positions": [[-0.0003, -0.2722, 0.2194], [2.146, -0.0314, 2.0212], [2.0121, 1.9801, 0.0067], [0.0001, 1.9612, 5.9961], [2.0288, 0.0055, 6.068], [2.0433, 1.988, 4.0937], [0.0001, 1.9747, 10.321], [2.0202, 0.0071, 10.2677], [2.0275, 2.0267, 8.1666], [0.0, 6.1778, 2.047], [2.0184, 4.0375, 2.0448], [2.0469, 6.1389, 0.0049], [0.0, 6.1616, 6.122], [2.041, 4.0832, 6.1168], [2.044, 6.1437, 4.0774], [0.0, 6.1515, 10.2068], [2.0353, 4.078, 10.2264], [2.0292, 6.1332, 8.1702], [0.0, 11.4853, 3.3543], [2.0469, 8.2246, 2.0398], [2.0894, 10.2308, 0.0001], [0.0, 10.3235, 6.051], [2.0362, 8.1901, 6.1136], [2.1555, 10.2125, 4.1034], [0.0, 10.2829, 10.2661], [2.0335, 8.191, 10.2243], [2.0332, 10.2522, 8.1653], [4.0727, 2.0411, 2.0418], [6.13, 0.0048, 2.0408], [6.13, 2.065, -0.0026], [4.0743, 2.0457, 6.1224], [6.13, 0.0031, 6.153], [6.13, 2.0676, 4.0839], [4.0683, 2.0428, 10.2285], [6.13, -0.0033, 10.1962], [6.13, 2.0535, 8.1773], [4.0731, 6.13, 2.0389], [6.13, 4.0929, 2.0398], [6.13, 6.1272, -0.0098], [4.0738, 6.129, 6.1359], [6.13, 4.0859, 6.1397], [6.13, 6.1238, 4.093], [4.075, 6.1288, 10.2106], [6.13, 4.0878, 10.2099], [6.13, 6.125, 8.1753], [4.1223, 10.2207, 2.0419], [6.1299, 8.1502, 2.0378], [6.1299, 10.1928, -0.0085], [4.0928, 10.2188, 6.1381], [6.13, 8.1673, 6.1412], [6.1299, 10.192, 4.0916], [4.0706, 10.2174, 10.2153], [6.13, 8.1705, 10.2077], [6.13, 10.2112, 8.1771], [8.1875, 2.041, 2.0418], [10.1139, -0.0315, 2.0213], [10.2481, 1.98, 0.0067], [8.1857, 2.0457, 6.1223], [10.2312, 0.0054, 6.068], [10.2168, 1.988, 4.0937], [8.1917, 2.0427, 10.2285], [10.2398, 0.0071, 10.2677], [10.2325, 2.0267, 8.1667], [8.187, 6.1299, 2.0389], [10.2417, 4.0374, 2.0448], [10.213, 6.1388, 0.0049], [8.1862, 6.1289, 6.1359], [10.219, 4.0832, 6.1169], [10.2159, 6.1436, 4.0774], [8.1851, 6.1288, 10.2106], [10.2248, 4.078, 10.2264], [10.2308, 6.1332, 8.1702], [8.1376, 10.2206, 2.0419], [10.2129, 8.2243, 2.0398], [10.1704, 10.2307, 0.0001], [8.1672, 10.2189, 6.1381], [10.2238, 8.19, 6.1136], [10.1045, 10.2125, 4.1033], [8.1894, 10.2174, 10.2153], [10.2265, 8.191, 10.2243], [10.2267, 10.2521, 8.1653], [0.0001, 1.8121, 2.0842], [0.0001, 0.0175, 8.1584], [0.0, 4.1462, -0.0152], [0.0, 4.1365, 4.1067], [0.0, 4.0779, 8.163], [0.0, 8.1995, 0.0113], [0.0, 8.2441, 4.0611], [0.0, 8.2011, 8.164], [4.1657, -0.0076, -0.0226], [4.1735, -0.0012, 4.107], [4.0939, 0.0064, 8.1785], [4.0931, 4.0934, -0.0002], [4.0982, 4.0992, 4.0843], [4.0614, 4.0734, 8.1753], [4.0923, 8.1643, -0.0042], [4.1047, 8.1552, 4.0855], [4.0597, 8.1872, 8.173], [8.0942, -0.0077, -0.0226], [8.0864, -0.0013, 4.1069], [8.1661, 0.0064, 8.1785], [8.167, 4.0934, -0.0003], [8.1618, 4.0991, 4.0843], [8.1986, 4.0734, 8.1754], [8.1676, 8.1643, -0.0042], [8.1552, 8.1552, 4.0855], [8.2003, 8.1872, 8.173]]}}}}, "for reference, copper's vacancy, calculated alike": {"migration barrier, eV": {"r²SCAN": 0.81, "PBEsol": 0.82, "RPBE": 0.69}, "activation energy, with its formation, eV": {"r²SCAN": 1.96, "PBEsol": 2.07, "RPBE": 1.68}}, "run_times": ["r²SCAN relaxation of the crystal, and its stresses in each functional, in our DFT code (4 atoms): 18 s on 16 vCPUs (AMD EPYC).", "r²SCAN relaxation in our DFT code, 5 runs (107 to 108 atoms): 8 to 13 s each on one H200.", "r²SCAN single point, with a search for lower electronic states, in our DFT code, 8 runs (107 to 108 atoms): 13 to 18 s each on one H200.", "PBEsol single point, with a search for lower electronic states, in our DFT code, 8 runs (107 to 108 atoms): 11 to 15 s each on one H200.", "RPBE single point, with a search for lower electronic states, in our DFT code, 8 runs (107 to 108 atoms): 11 to 21 s each on one H200.", "r²SCAN vibrations in our DFT code, 4 runs (107 to 108 atoms): 8 to 198 s each on one H200.", "search for forms and paths on a learned potential (107 atoms): 332 s on 16 vCPUs (Intel Xeon).", "r²SCAN single points on proposed structures in our DFT code, 2 runs (107 atoms): 35 to 77 s each on 16 vCPUs (AMD EPYC).", "r²SCAN climbing-image elastic band in our DFT code, 4 runs (107 atoms): 14 to 20 s each on one H200."]}